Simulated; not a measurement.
{"reaction": "Ru(PhEt) + CH3OH → RuH(CH3O)(PhEt)", "what": "Oxidative addition in the gas: the metal inserts into the O–H bond of CH3OH.", "abbreviations": {"PhEt": "ethylbenzene, C8H10"}, "about": "One reaction of two uncharged molecules in the gas. The first is a precursor for atomic layer or chemical vapour deposition, a fragment of one or the product of its earlier exchanges, and the other a co-reactant, etchant, by-product or radical that it may meet. Such reactions run where doses overlap, and are only analogues of those on a surface. The reaction was listed by rule, so the same pair may react faster in another way, and its molecules may never have been made. Each is taken as a monomer, though some, such as BH3 and many of Al's, dimerise. Formulas show which atoms are joined, and no multiple bonds.", "method": {"program": "PySCF 2.15.1, in Gaussian basis sets with density fitting. Elements beyond Kr have scalar-relativistic core potentials, and lighter ones no relativity.", "search": "The learned potential OrbMol-v2 searched each molecule's shapes, conformers and spins. It sought the path from random guesses with the bonds half made, and by drawing the free molecules together, and followed each saddle down on both sides. Isomers of one complex are taken to interconvert freely.", "structures": "The lowest few forms of each molecule and the lowest path's saddles were relaxed in ωB97X-D3(BJ), in def2-TZVP with def2-SVP on C and H. So were that path's intermediates, and the reactants' complex and the deepest one where the potential binds them by over 34 kJ/mol, in one whole spin. That functional also gave the harmonic vibrations (by finite differences), the dipoles, the Mayer bond orders and the Hirshfeld charges, whose free atoms are spherical, spin-restricted Hartree–Fock ones. A structure that is marked as repeated is ωB97X-V's instead, as are its vibrations.", "energies": "Single points on those structures in def2-TZVPD, with no counterpoise correction. ωB97M-V is the main method, and each molecule has the spin that is lowest in it. Open shells are unrestricted, and so is a singlet saddle, pair's complex or molecule with a partly filled d shell, where ωB97X-D3(BJ) finds that lower. Those states were tested for stability only in that functional, from which the others start. The d⁰ molecules of Cr, Ru and Os were tested too, unless a doubt says otherwise, but are taken as open shells only where all four functionals prefer that by 8 kJ/mol or more, since exact exchange favours it. Other singlet molecules are restricted and untested. r²SCAN has no exact exchange, and usually puts barriers too low. Spin–orbit coupling is left out, but for the levels of free O, OH and halogen atoms, which are from separate first-order PBE0 runs in our DFT code.", "thermal_terms": "Ideal gases at 1 bar, of rigid rotors with unscaled harmonic vibrations, each in one conformer. The entropy of modes under about 100 cm⁻¹ is damped by Grimme's formula. All the methods share these terms.", "rates": "Transition-state theory from the free reactants over each saddle, with Eckart's tunnelling. That is in series with their meeting, as hard spheres 5 Å across, and with the products' parting, by detailed balance with such a meeting (or for a single product, with its falling apart at kT/h). They're forward rates, in the limit of high pressure, with any complex in a steady state. An error of 10 kJ/mol changes one eightfold at 300 °C. The shared entropies' error can be tenfold too, and isn't in the spread."}, "known_errors": ["Against measurements on small molecules, ωB97M-V missed three of our five marks. Its reaction enthalpies are off by 7 kJ/mol on average (8%) in 27 cases with no transition metal, which passed, and by 20 (24%) in 14 with one, which missed. Its 16 rates of abstraction are off threefold on average, which passed. Its 12 other rates are off twentyfold, and their changes between like cases by 106%, which missed. The worst are its only two of transition metals: Ti(NMe2)4 with NH3 is ten million times too slow, for no known reason, and Fe(CO)4 with H2, which changes spin, 20,000 times too fast. Its 20 activation energies are off by 7 kJ/mol (42%), which missed. In that order CCSD(T), which lacks that Ti case, is off by 6%, 16%, elevenfold, eightfold and 21%. Four more cases have no calculated rate. Nearly all the rates are of silanes and germanes, and none is of Mo, W, Ru, Rh or Ir, nor of an exchange between centres, a silylation, an addition to an oxo or a transfer of O.", "In 47 random cases with a rate, most of them small, a separate search from other random starts gave one over ten times higher in 1 (2%), by 300,000 times, and over ten times lower in 2.", "DFT refines only the potential's lowest saddle for a stage, unless that fails. "], "molecules": {"Ru(PhEt)": {"repeated": "So it was repeated in ωB97X-V, which gave any structure and vibrations here. ", "spin": "triplet", "other_spins_over_it_kJ_mol": {"singlet, as one determinant that mixes spins (⟨S²⟩ is 1.01 in ωB97M-V), so the pure spin's gap can be twice this": {"ωB97M-V": 33.5, "PW6B95-D3(BJ)": 30.1, "PBE0-D3(BJ)": 32.8, "r²SCAN-D4": 36.8}}, "charges_e": ["Ru +0.20"], "dipole_D": 0.59, "symmetry_number": 1}, "CH3OH": {"spin": "singlet", "reacting_bonds": ["O–H 0.96 Å, order 0.98"], "charges_e": ["O -0.26"], "dipole_D": 1.78, "symmetry_number": 1}, "RuH(CH3O)(PhEt)": {"spin": "singlet", "reacting_bonds": ["Ru–O 1.91 Å, order 0.76", "Ru–H 1.61 Å, order 0.93"], "charges_e": ["Ru +0.35"], "dipole_D": 3.32, "symmetry_number": 1}}, "the_parted_bond_in_the_product": "O–H 2.52 Å, order 0.00", "reaction_enthalpy_at_298_K_kJ_mol": {"ωB97M-V": -150.3, "PW6B95-D3(BJ)": -152.3, "PBE0-D3(BJ)": -152.2, "r²SCAN-D4": -194.3, "range": "44.0 kJ/mol, 27% of their mean size", "signs": "agree"}, "of_which_zero_point_kJ_mol": 2.0, "reaction_entropy_at_298_K_J_mol_K": -177.9, "ωB97M-V_reaction_free_energy_at_1_bar_kJ_mol": {"100 °C": -83.3, "200 °C": -64.6, "300 °C": -46.0, "400 °C": -27.4}, "paths": [{"whole_spin": "singlet", "tries": 208, "path": "The lowest found. A lower one may exist.", "stages": [{"saddle_between": "the reactants' complex and the product, by descents on the potential, whose saddle is like this one", "imaginary_mode_cm-1": "1111i", "enthalpy_over_the_free_reactants_at_298_K_kJ_mol": {"ωB97M-V": -1.3, "PW6B95-D3(BJ)": -5.4, "PBE0-D3(BJ)": -6.2, "r²SCAN-D4": -36.4, "range": "35.1 kJ/mol, 285% of their mean size", "signs": "too near zero to tell"}, "of_which_zero_point_kJ_mol": -5.6, "entropy_at_298_K_J_mol_K": -188.9, "parting": ["O–H 1.19 Å, order 0.51"], "forming": ["Ru–O 2.16 Å, order 0.34", "Ru–H 1.74 Å, order 0.47"], "other_bonds_between_the_two": ["Ru–C 2.32 Å, order 0.26", "Ru–H 1.88 Å, order 0.24"], "charge_on_the_first_reactants_atoms_e": 0.08, "structure_Å": "Ru 0.00 0.00 0.00; C 1.16 -2.30 2.61; H 0.24 -2.89 2.74; H 1.87 -2.63 3.39; H 0.91 -1.24 2.80; C 1.77 -2.46 1.22; H 2.74 -1.94 1.18; H 1.98 -3.53 1.02; C 0.91 -1.93 0.09; C 1.52 -1.18 -0.96; H 2.59 -1.01 -0.95; C 0.71 -0.59 -1.97; H 1.15 0.04 -2.75; C -0.70 -0.77 -1.90; H -1.34 -0.24 -2.61; C -1.30 -1.66 -0.95; H -2.38 -1.83 -0.96; C -0.50 -2.24 0.05; H -0.95 -2.87 0.81; C -0.90 1.68 1.33; H -1.82 1.22 1.71; H -0.83 1.68 0.15; H -0.92 2.77 1.49; O 0.23 1.07 1.87; H 0.96 1.12 0.92"}]}, {"whole_spin": "triplet", "tries": 208, "path": "The lowest found. A lower one may exist.", "stages": [{"saddle_between": "the reactants' complex and the product, by descents on the potential, whose saddle is like this one", "imaginary_mode_cm-1": "1279i", "enthalpy_over_the_free_reactants_at_298_K_kJ_mol": {"ωB97M-V": 35.0, "PW6B95-D3(BJ)": 31.8, "PBE0-D3(BJ)": 23.3, "r²SCAN-D4": -16.2, "range": "51.2 kJ/mol, 193% of their mean size", "signs": "differ"}, "of_which_zero_point_kJ_mol": -9.0, "entropy_at_298_K_J_mol_K": -154.6, "parting": ["O–H 1.40 Å, order 0.36"], "forming": ["Ru–O 2.06 Å, order 0.48", "Ru–H 1.65 Å, order 0.60"], "charge_on_the_first_reactants_atoms_e": 0.16, "spin_on_them": 1.65, "structure_Å": "Ru 0.00 0.00 0.00; C 0.13 1.35 -4.44; H 1.13 1.82 -4.41; H 0.25 0.34 -4.87; H -0.50 1.94 -5.13; C -0.49 1.28 -3.04; H -0.62 2.29 -2.63; H -1.49 0.83 -3.09; C 0.36 0.47 -2.09; C 0.20 -0.96 -2.01; H -0.58 -1.44 -2.59; C 1.01 -1.73 -1.15; H 0.86 -2.81 -1.07; C 1.98 -1.08 -0.34; H 2.57 -1.66 0.38; C 2.20 0.31 -0.46; H 2.95 0.81 0.16; C 1.40 1.09 -1.34; H 1.55 2.17 -1.42; C -1.88 -1.84 1.51; H -1.04 -2.48 1.85; H -2.69 -1.89 2.26; H -2.25 -2.25 0.56; O -1.45 -0.50 1.38; H -1.64 -0.17 0.03"}], "lowest_complexes_found": [{"what": "the reactants' complex", "enthalpy_over_the_free_reactants_at_298_K_kJ_mol": {"ωB97M-V": -58.5, "PW6B95-D3(BJ)": -54.5, "PBE0-D3(BJ)": -56.0, "r²SCAN-D4": -71.4, "range": "16.9 kJ/mol, 28% of their mean size", "signs": "agree"}, "entropy_at_298_K_J_mol_K": -151.7, "parting": ["O–H 0.96 Å, order 0.96"], "forming": ["Ru–O 2.27 Å, order 0.19", "Ru–H 2.76 Å, order 0.00"], "charge_on_the_first_reactants_atoms_e": -0.15, "spin_on_them": 1.95}]}], "rates": {"whole_spin": "singlet", "°C": [100, 200, 300, 400], "log10_rate_constant_cm3_per_molecule_and_s": {"ωB97M-V": [-16.1, -16.0, -15.9, -15.8], "PW6B95-D3(BJ)": [-15.6, -15.6, -15.6, -15.5], "PBE0-D3(BJ)": [-15.5, -15.5, -15.5, -15.5], "r²SCAN-D4": [-11.2, -12.2, -12.7, -13.1], "range": [4.9, 3.8, 3.2, 2.7]}, "ωB97M-V_log10_chance_per_collision": [-6.7, -6.7, -6.6, -6.6], "ωB97M-V_limited_at_300_°C_by": "a saddle", "ωB97M-V_tunnelling_factor_at_the_highest_saddle": [1.1, 1.0, 1.0, 0.99]}, "doubts": ["A single product has to lose its energy in collisions, so at a reactor's low pressure the rate can be far lower, or the product may fall apart in another way.", "Some of these results are doubtful; see the notes after them."], "notes_on_the_results": {"doubts": ["The rate is the singlet path's, which the reactants in their lowest spins can reach only by a change of spin. That crossing wasn't calculated, and can make it far slower.", "The triplet path, which the reactants enter with no crossing, gives a log10 rate constant of -17.4 at 300 °C in ωB97M-V, which is what would remain if they never crossed on the way in."]}, "run_times": ["search over shapes, conformers and spins, with the learned potential OrbMol-v2, 2 runs (6 to 19 atoms): 12 to 181 s each on 4 vCPUs (AMD EPYC).", "ωB97X-D3(BJ) relaxations and vibrations, and single points in four functionals, in PySCF, 2 runs (19 to 25 atoms): 3,535 to 4,235 s each on 16 vCPUs (Intel Xeon).", "ωB97X-D3(BJ) relaxations and vibrations, and single points in four functionals, in PySCF (6 atoms): 31 s on 4 vCPUs (AMD EPYC).", "search over shapes, conformers and spins, with the learned potential OrbMol-v2 (25 atoms): 118 s on 16 vCPUs (Intel Xeon).", "search for a reaction's path, with the learned potential OrbMol-v2, 4 runs (25 atoms): 539 to 698 s each on 16 vCPUs (Intel Xeon).", "ωB97X-D3(BJ) saddle search and vibrations, and single points in four functionals, in PySCF, 2 runs (25 atoms): 4,886 to 5,267 s each on 8 vCPUs (AMD EPYC, Intel Xeon).", "ωB97X-D3(BJ) relaxation of a complex, its vibrations, and single points in four functionals, in PySCF (25 atoms): 4,728 s on 8 vCPUs (Intel Xeon).", "ωB97X-V relaxations and vibrations, and single points in four functionals, in PySCF (19 atoms): 1,352 s on 32 vCPUs (AMD EPYC)."]}